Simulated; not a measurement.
{"formula": "Ti2V3Ru", "space_group": "P6_3/mmc", "property": "plasma frequency and Fermi velocity", "method": {"name": "r²SCAN", "program": "The DFT code and BoltzTraP2 26.3.1", "known_error": "In our tests on 28 metals, its plasma frequencies missed the measured ones by 13% in the median and were mostly too high, most of all in the magnets Fe and FeSn, at 1.7 and 2.6 times the measured."}, "notes": ["BoltzTraP2 interpolated the bands from 105 irreducible k-points. The sums over the Fermi surface are at 300 K, without spin–orbit coupling. The plasma frequency is Drude's, unscreened. All electrons are taken to have one mean free path λ, which isn't calculated. Correlations that make electrons heavier are left out."], "structure": {"cell": {"a": 5.082, "c": 7.918}, "sites": [["Ti", "4f", "1/3", "2/3", 0.0609], ["V", "6h", 0.8285, 0.657, 0.25], ["Ru", "2a", 0, 0, 0]], "relaxed_in": "r²SCAN", "starting_structure": "a guess, made by putting other elements into another crystal's structure, and relaxing or resizing it with learned potentials"}, "values": {"plasma_frequency_eV": 2.72, "rms_fermi_velocity_1e5_m_per_s": 2.92, "resistivity_times_mean_free_path_1e-16_ohm_m2": 20.9, "lowest_plasma_frequency_eV": 2.03, "highest_plasma_frequency_eV": 3.01, "resistivity_times_mean_free_path_along_best_axis_1e-16_ohm_m2": 17.6, "resistivity_times_mean_free_path_along_worst_axis_1e-16_ohm_m2": 33.3}, "ground_state": {"method": "r²SCAN", "program": "dft", "energy_above_hull_meV_per_atom": 32, "magnetic_order": "none"}, "notes_on_the_results": {"notes": ["The plasma frequency is 3.01 eV in the ab plane and 2.03 along c, with a root mean square of 2.72. On their own k-mesh, these sums have 0.49 states per eV and atom at the Fermi level.", "The resistivity times λ is 17.6 × 10⁻¹⁶ Ω m² in the ab plane and 33.3 along c, with a harmonic mean of 20.9."]}, "run_times": {"this_property": ["r²SCAN single point with band energies (12 atoms, 320 k-points, bands at 48 k-points): 17 s on 4 vCPUs (AMD EPYC).", "r²SCAN single point with band energies, 2 runs (12 atoms, 320 k-points): 8 s (bands at 105 k-points) and 20 s (bands at 320 k-points) on 16 vCPUs (AMD EPYC).", "BoltzTraP2, band interpolation and Boltzmann transport, 2 runs (12 atoms): 3 s (10 bands, 48 irreducible k-points) and 3 s (9 bands, 105 irreducible k-points) on 4 vCPUs (Intel Xeon).", "Together these used 9.0 vCPU-minutes."]}}